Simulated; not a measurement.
{"material": "P-1 Te₃SeO₈(001) on P-4m2 InGaAs₂(100) [zincblende (110)]", "family": "junctions of semiconductors and insulators", "design": {"substrate": "InGaAs2", "film": "Te3SeO8", "fit": 1}, "method": "One abrupt interface between two stoichiometric slabs in vacuum, at 0 K, with the film strained to the substrate. Indices are on the axes of each space group's standard setting. Each crystal was relaxed beforehand in r²SCAN+rVV10 in VASP. The learned potential PET-MAD ranked its faces and endings, and with D3 chose the arrangement, and but for magnetic metals and some other magnets set the film's thinning and inner displacements and each slab's far face, which DFT holds as they are. r²SCAN+rVV10 in our DFT code (PAW, 480 eV, dipole correction) relaxed up to 6 Å on each side of the interface, and the same atoms of each slab alone, for up to three pairs of endings. The values are those of the pair with the highest work of separation less the cost of its two cuts, which is the potential's less what the bare slabs gain in DFT. Band edges are those of the unstrained bulk crystals in HSE06, plus any spin–orbit shift from r²SCAN in VASP, lined up by the atoms' potentials in each slab's middle, and followed to the interface along any field there.", "check_against_measurements": {"summary": "The valence offsets were compared with published measurements on 103 pairs, whatever face was measured, and the conduction offsets on 40, many of them derived from measured gaps. They were 0.91 and 0.93 eV off (root mean square). Half of the valence offsets were within 0.38 eV, but 19 missed by over 1 eV, and the worst by 3.9 eV. Sorted afterwards, those with a face that is said to be made neutral by a partly filled plane, or with a warning of a field, did no better than predicting no change, and those with a gap of over 6 eV were about 1.2 eV off. The work and the dipole are unchecked. About a fifth of the library was added after this comparison: most of its magnets, ordered alloys and semimetals, every crystal of over 24 atoms, and those with Pr, Nd or a noble gas.", "properties": {"valence offset": {"bar": "missed, with a mean error in a change of 0.92 eV, against a bar of 0.35 and 1.76 for predicting no change", "least_change_taken_as_resolved": "0.95 eV"}, "conduction offset": {"bar": "missed, with a mean error in a change of 0.70 eV, against a bar of 0.35 and 1.42 for predicting no change", "least_change_taken_as_resolved": "0.95 eV"}}}, "warnings": ["Under this face, InGaAs₂'s ordered cell has planes with unlike shares of In and Ga, where a random alloy's are alike. So its bare levels and the values belong to this ordering and ending, and needn't be the alloy's.", "InGaAs₂ is a small ordered cell, which stands for a crystal whose mixed atoms are usually disordered. Its gap and band edges may differ from a random one's by a few tenths of an eV.", "Nothing tests how far the two crystals would react in time, or whether this interface could be grown. Other faces, endings or oxygen contents can give very different values."], "caution": "Some of these results are doubtful; see the notes after them.", "substrate": {"formula": "InGaAs2", "space_group": "P-4m2", "lattice_lengths_A": [4.129, 4.129, 5.929], "face": "(100)", "cells_in_the_ending": 1, "outer_planes_before_relaxing": "InAs, GaAs at 2.1 Å", "on_the_relaxed_bare_face": "each element's outermost atom lies at a depth of 0.0 Å for As, 0.6 Å for In and 2.2 Å for Ga", "hse06_gap_eV": 0.56, "r2scan_rvv10_gap_without_spin_orbit_coupling_eV": 0.33, "spin_orbit_coupling_included": true, "bare_ionisation_energy_eV": 4.94, "bare_electron_affinity_eV": 4.38}, "film": {"formula": "Te3SeO8", "space_group": "P-1", "lattice_lengths_A": [4.82, 6.884, 11.48], "face": "(001)", "cells_in_the_ending": 1, "outer_planes_before_relaxing": "SeO, O at 0.8 Å, TeO₂ at 1.5 Å, TeO₂ at 2.8 Å", "on_the_relaxed_bare_face": "each element's outermost atom lies at a depth of 0.0 Å for O, 0.2 Å for Se and 1.3 Å for Te", "note": "The lattice lengths are the unstrained crystal's, and the bare levels the strained film's.", "hse06_gap_eV": 3.92, "r2scan_rvv10_gap_without_spin_orbit_coupling_eV": 3.23, "spin_orbit_coupling_included": true, "bare_ionisation_energy_eV": 6.8, "bare_electron_affinity_eV": 2.89}, "fit": "3 cells of Te₃SeO₈(001) on 4 of InGaAs₂(100), with [1-10] along [011], in 97.9 Å² and 240 atoms; the film is strained by +4.9% and −0.1% in the plane and −0.6% along its normal", "values": {"valence_offset_eV": -2.33, "conduction_offset_eV": 1.03, "work_of_separation_J_per_m2": 0.21, "shortest_distance_across_A": 2.42, "interface_dipole_eV": -0.47, "alignment": "straddling (type I), with the lower conduction edge in InGaAs₂ and the higher valence edge in InGaAs₂"}, "standard_errors": {"valence_offset_eV": 0.03, "conduction_offset_eV": 0.03, "interface_dipole_eV": 0.15, "shortest_distance_across_A": 0.23}, "definitions": {"valence_offset_eV": "The film's valence edge less the substrate's.", "conduction_offset_eV": "The film's conduction edge less the substrate's.", "work_of_separation_J_per_m2": "The energy to part the interface into two relaxed slabs, with the film still strained.", "shortest_distance_across_A": "The shortest distance between an atom of the substrate and one of the film.", "interface_dipole_eV": "How far joining raises the film's levels against the substrate's, from where a common vacuum level puts them.", "standard_errors": "Rough allowances for tied endings, a field in a slab, charge in r²SCAN's bands or a semimetal's gap on the k-mesh. They aren't statistical, and leave out the method's own error."}, "search": ["the learned potential PET-MAD, with D3's dispersion, relaxed 32 placings of 2 pairs of endings, and has a work of separation of 0.20 J/m² for this one", "InGaAs₂ ends, before relaxing and in one cell of its face, in InAs, GaAs at 2.1 Å", "Te₃SeO₈ ends, before relaxing and in one cell of its face, in SeO, O at 0.8 Å, TeO₂ at 1.5 Å, TeO₂ at 2.8 Å", "InGaAs₂'s indices are on its ordered cell's axes, and its (100) is the (110) face of its parent zincblende"], "other_endings": ["in the same DFT with InGaAs₂ ending in GaAs, InAs at 2.1 Å, which ranks 0.00 J/m² behind: valence offset −2.40 eV, conduction offset +0.96 eV, dipole −0.77 eV and work of separation 0.21 J/m², with a bare ionisation energy of 5.18 eV for InGaAs₂ and O–Ga nearest across (its joined cell's furthest atom, of O, moved 1.40 Å; less sure, for a rearranged joined cell and a slab that may have changed form)", "another pair of endings ties with the first, in this ranking or in the potential's alone, so its values could have come first"], "bonding": "shortest distance across 2.42 Å (O–In, the film's atom first); contacts within 1.17 times their covalent radii and 0.7 Å of both atoms' shortest: O–In 1.0 per nm² at 2.42 Å", "structure": {"cell_A": [[4.129, 5.929, 0.0], [-12.386, 5.929, 0.0], [0.0, 0.0, 60.48]], "symbols": "Ga As In As Ga As In As Ga As In As Ga As In As Ga As In As Ga As In As Ga As In As Ga As In As Ga As In As Ga As In As Ga As In As Ga As In As Ga As In As Ga As In As Ga As In As Ga As In As Ga As In As Ga As In As Ga As In As Ga As In As Ga As In As Ga As In As Ga As In As Ga As In As O Se O Te O O Te O O Te O O O O Te O O Te O O Te O Se O O Se O Te O O Te O O Te O O O O Te O O Te O O Te O Se O O Se O Te O O Te O O Te O O O O Te O O Te O O Te O Se O O Se O Te O O Te O O Te O O O O Te O O Te O O Te O Se O O Se O Te O O Te O O Te O O O O Te O O Te O O Te O Se O O Se O Te O O Te O O Te O O O O Te O O Te O O Te O Se O", "substrate_atoms": 96, "positions_from_the_learned_potential_A": [[-6.2, 8.5, 7.87], [-8.26, 7.4, 7.1], [-8.26, 5.96, 9.34], [-6.19, 10.27, 9.53], [-6.19, 8.87, 11.57], [-8.26, 7.49, 11.51], [-8.26, 5.93, 13.61], [-6.19, 10.26, 13.61], [-6.19, 8.89, 15.67], [-8.26, 7.53, 15.67], [-8.26, 5.93, 17.74], [-6.19, 10.26, 17.74], [-6.19, 8.89, 19.8], [-8.26, 7.53, 19.8], [-8.26, 5.93, 21.86], [-6.19, 10.26, 21.86], [-6.19, 8.89, 23.93], [-8.26, 7.53, 23.93], [-8.26, 5.94, 26.0], [-6.2, 10.26, 25.99], [-6.21, 8.97, 28.13], [-8.26, 7.58, 28.07], [-8.25, 5.56, 29.69], [-6.16, 10.06, 30.33], [-2.07, 8.5, 7.87], [-4.13, 7.4, 7.1], [-4.13, 5.96, 9.34], [-6.19, 4.35, 9.53], [-2.06, 8.87, 11.57], [-4.13, 7.49, 11.51], [-4.13, 5.93, 13.61], [-6.19, 4.33, 13.61], [-6.19, 2.96, 15.67], [-4.13, 7.53, 15.67], [-4.13, 5.93, 17.74], [-6.19, 4.33, 17.74], [-6.19, 2.96, 19.8], [-4.13, 7.53, 19.8], [-4.13, 5.93, 21.86], [-6.19, 4.33, 21.86], [-6.19, 2.96, 23.93], [-4.13, 7.53, 23.93], [-4.12, 5.92, 25.98], [-6.2, 4.32, 25.98], [-6.2, 2.99, 28.09], [-4.15, 7.57, 28.03], [-4.14, 5.54, 29.62], [-6.19, 4.12, 30.27], [-10.33, 8.5, 7.87], [-0.0, 1.47, 7.1], [0.0, 0.03, 9.34], [2.06, 4.35, 9.53], [-10.32, 8.87, 11.57], [0.0, 1.56, 11.51], [0.0, 0.0, 13.61], [2.06, 4.33, 13.61], [2.06, 2.96, 15.67], [-0.0, 1.6, 15.67], [0.0, 0.0, 17.74], [2.06, 4.33, 17.74], [2.06, 2.96, 19.8], [-0.0, 1.6, 19.8], [0.0, 0.0, 21.86], [2.06, 4.33, 21.86], [2.06, 2.96, 23.93], [-0.0, 1.6, 23.93], [-0.02, 0.02, 26.05], [2.07, 4.29, 26.0], [2.02, 2.98, 28.13], [-0.0, 1.53, 28.19], [-8.28, 11.54, 30.13], [2.02, 4.06, 30.31], [-2.07, 2.57, 7.87], [-0.0, 7.4, 7.1], [0.0, 5.96, 9.34], [-2.07, 4.35, 9.53], [-2.06, 2.94, 11.57], [0.0, 7.49, 11.51], [0.0, 5.93, 13.61], [-2.06, 4.33, 13.61], [-2.06, 2.96, 15.67], [0.0, 7.53, 15.67], [0.0, 5.93, 17.74], [-2.06, 4.33, 17.74], [-2.06, 2.96, 19.8], [0.0, 7.53, 19.8], [0.0, 5.93, 21.86], [-2.06, 4.33, 21.86], [-2.06, 2.96, 23.93], [0.0, 7.53, 23.93], [0.02, 5.92, 25.98], [-2.05, 4.31, 25.97], [-2.0, 2.98, 28.07], [0.02, 7.58, 28.03], [0.04, 5.54, 29.62], [-2.04, 4.17, 30.21], [-4.32, 3.47, 53.38], [-2.66, 3.13, 53.12], [-2.01, 4.64, 52.61], [0.85, 5.4, 52.06], [0.95, 3.5, 52.02], [-2.68, 2.19, 51.7], [0.36, 1.92, 50.8], [-4.8, 3.77, 50.63], [-0.53, 5.56, 50.54], [-3.65, 2.67, 49.47], [-2.44, 4.15, 49.44], [0.63, 3.12, 49.2], [-4.8, 3.29, 48.04], [-1.76, 2.31, 47.82], [-0.51, 3.76, 47.79], [0.52, 6.78, 46.65], [0.57, 2.67, 46.57], [-4.5, 4.45, 46.44], [-1.61, 4.2, 45.5], [-5.0, 2.89, 45.22], [1.84, 2.96, 45.18], [-2.05, 1.7, 44.6], [-1.56, 3.26, 44.08], [0.15, 3.12, 43.81], [-9.77, 8.02, 42.32], [-5.31, 3.91, 42.06], [-2.07, 1.52, 41.55], [0.93, 2.22, 40.95], [-1.84, 4.27, 40.91], [1.62, 4.95, 40.64], [-2.37, 2.71, 39.7], [-10.2, 8.45, 39.56], [-0.51, 2.34, 39.49], [0.53, 5.38, 38.35], [1.77, 6.83, 38.33], [-2.06, 3.86, 38.09], [-10.2, 8.0, 36.92], [-4.42, 3.01, 36.68], [-3.2, 4.5, 36.68], [0.62, 3.6, 35.6], [-1.95, 3.43, 35.61], [-9.89, 9.28, 35.36], [-1.32, 1.15, 34.46], [-0.94, 5.62, 34.09], [-0.79, 3.72, 34.11], [2.19, 4.62, 33.61], [-4.19, 4.01, 33.12], [-2.63, 3.33, 33.04], [2.56, 5.44, 53.38], [-8.16, 11.03, 53.12], [-11.65, 6.61, 52.61], [-8.79, 7.37, 52.06], [-8.69, 5.48, 52.02], [-8.18, 10.1, 51.7], [-5.15, 9.82, 50.8], [2.08, 5.74, 50.63], [-10.16, 7.53, 50.54], [3.23, 4.65, 49.47], [-12.07, 6.13, 49.44], [-9.01, 5.1, 49.2], [2.09, 5.26, 48.04], [-7.26, 10.21, 47.82], [-10.14, 5.73, 47.79], [-9.11, 8.76, 46.65], [-9.06, 4.65, 46.57], [2.39, 6.43, 46.44], [-11.24, 6.17, 45.5], [1.88, 4.86, 45.22], [-7.8, 4.93, 45.18], [-7.55, 9.6, 44.6], [-7.06, 11.17, 44.08], [-9.48, 5.1, 43.81], [-7.02, 4.07, 42.32], [1.57, 5.88, 42.06], [-7.58, 9.42, 41.55], [-8.7, 4.2, 40.95], [-11.47, 6.25, 40.91], [-8.02, 6.93, 40.64], [-7.87, 10.61, 39.7], [-7.44, 4.5, 39.56], [-6.01, 10.24, 39.49], [-9.1, 7.36, 38.35], [-7.86, 8.81, 38.33], [-11.69, 5.84, 38.09], [-7.49, 4.04, 36.93], [2.49, 5.04, 36.68], [-0.44, 0.59, 36.7], [-9.1, 5.52, 35.59], [-7.58, 11.39, 35.42], [-7.2, 5.18, 35.3], [-6.96, 8.88, 34.3], [-10.42, 7.68, 34.09], [-10.36, 5.81, 34.11], [-7.7, 6.39, 33.52], [2.49, 6.22, 33.03], [-0.07, 0.21, 32.33], [-7.07, 7.42, 53.38], [-5.41, 7.08, 53.12], [-4.76, 8.59, 52.61], [-6.04, 3.42, 52.06], [-1.81, 7.45, 52.02], [-5.43, 6.15, 51.7], [-2.4, 5.87, 50.8], [-7.55, 7.72, 50.63], [-7.41, 3.58, 50.54], [-6.4, 6.62, 49.47], [-5.19, 8.1, 49.44], [-2.13, 7.08, 49.2], [-7.55, 7.24, 48.04], [-4.51, 6.26, 47.82], [-3.26, 7.71, 47.79], [-6.36, 4.81, 46.65], [-2.18, 6.62, 46.57], [-7.25, 8.4, 46.44], [-4.36, 8.15, 45.5], [-7.75, 6.84, 45.22], [-0.92, 6.91, 45.18], [-4.8, 5.65, 44.6], [-4.31, 7.22, 44.08], [-2.6, 7.07, 43.81], [-0.14, 6.04, 42.32], [-8.06, 7.86, 42.06], [-4.82, 5.47, 41.55], [-1.82, 6.18, 40.95], [-4.59, 8.22, 40.91], [-5.26, 2.98, 40.64], [-5.12, 6.66, 39.7], [-0.56, 6.47, 39.56], [-3.26, 6.29, 39.49], [-6.35, 3.41, 38.35], [-5.11, 4.86, 38.33], [-4.81, 7.82, 38.09], [-0.59, 6.02, 36.93], [-7.19, 6.92, 36.68], [-5.97, 8.4, 36.68], [-2.26, 7.48, 35.64], [-4.85, 7.3, 35.5], [-0.39, 7.23, 35.34], [-4.09, 4.98, 34.51], [-3.8, 9.55, 34.16], [-3.6, 7.66, 34.08], [-5.1, 2.66, 33.66], [-6.98, 7.88, 32.95], [-5.32, 7.43, 32.77]], "relaxed_positions_A": [[-6.2, 8.5, 7.87], [-8.26, 7.4, 7.1], [-8.26, 5.96, 9.34], [-6.19, 10.27, 9.53], [-6.19, 8.87, 11.57], [-8.26, 7.49, 11.51], [-8.26, 5.93, 13.61], [-6.19, 10.26, 13.61], [-6.19, 8.89, 15.67], [-8.26, 7.53, 15.67], [-8.26, 5.93, 17.74], [-6.19, 10.26, 17.74], [-6.19, 8.89, 19.8], [-8.26, 7.53, 19.8], [-8.26, 5.93, 21.86], [-6.19, 10.26, 21.86], [-6.19, 8.89, 23.93], [-8.26, 7.53, 23.93], [-8.26, 5.95, 26.0], [-6.2, 10.27, 26.0], [-6.19, 8.97, 28.11], [-8.26, 7.59, 28.08], [-8.24, 5.57, 29.7], [-6.13, 10.05, 30.32], [-2.07, 8.5, 7.87], [-4.13, 7.4, 7.1], [-4.13, 5.96, 9.34], [-6.19, 4.35, 9.53], [-2.06, 8.87, 11.57], [-4.13, 7.49, 11.51], [-4.13, 5.93, 13.61], [-6.19, 4.33, 13.61], [-6.19, 2.96, 15.67], [-4.13, 7.53, 15.67], [-4.13, 5.93, 17.74], [-6.19, 4.33, 17.74], [-6.19, 2.96, 19.8], [-4.13, 7.53, 19.8], [-4.13, 5.93, 21.86], [-6.19, 4.33, 21.86], [-6.19, 2.96, 23.93], [-4.13, 7.53, 23.93], [-4.12, 5.93, 25.98], [-6.2, 4.33, 25.98], [-6.19, 3.0, 28.08], [-4.14, 7.58, 28.03], [-4.14, 5.58, 29.64], [-6.19, 4.13, 30.25], [-10.33, 8.5, 7.87], [-0.0, 1.47, 7.1], [0.0, 0.03, 9.34], [2.06, 4.35, 9.53], [-10.32, 8.87, 11.57], [0.0, 1.56, 11.51], [0.0, 0.0, 13.61], [2.06, 4.33, 13.61], [2.06, 2.96, 15.67], [0.0, 1.6, 15.67], [0.0, 0.0, 17.74], [2.06, 4.33, 17.74], [2.06, 2.96, 19.8], [0.0, 1.6, 19.8], [0.0, 0.0, 21.86], [2.06, 4.33, 21.86], [2.06, 2.96, 23.93], [0.0, 1.6, 23.93], [-0.01, 0.03, 26.04], [2.06, 4.31, 26.0], [2.03, 2.99, 28.11], [0.0, 1.55, 28.19], [-8.25, 11.5, 30.05], [2.02, 4.07, 30.31], [-2.07, 2.57, 7.87], [-0.0, 7.4, 7.1], [0.0, 5.96, 9.34], [-2.07, 4.35, 9.53], [-2.06, 2.94, 11.57], [0.0, 7.49, 11.51], [0.0, 5.93, 13.61], [-2.06, 4.33, 13.61], [-2.06, 2.96, 15.67], [0.0, 7.53, 15.67], [0.0, 5.93, 17.74], [-2.06, 4.33, 17.74], [-2.06, 2.96, 19.8], [0.0, 7.53, 19.8], [0.0, 5.93, 21.86], [-2.06, 4.33, 21.86], [-2.06, 2.96, 23.93], [0.0, 7.53, 23.93], [0.01, 5.94, 25.99], [-2.05, 4.32, 25.98], [-2.01, 3.0, 28.07], [0.03, 7.59, 28.05], [0.05, 5.58, 29.65], [-2.04, 4.2, 30.2], [-4.33, 3.47, 53.33], [-2.67, 3.13, 53.07], [-2.02, 4.64, 52.56], [0.84, 5.4, 52.01], [0.94, 3.51, 51.97], [-2.69, 2.2, 51.66], [0.35, 1.92, 50.76], [-4.8, 3.77, 50.59], [-0.54, 5.56, 50.49], [-3.65, 2.67, 49.42], [-2.44, 4.16, 49.39], [0.62, 3.13, 49.15], [-4.8, 3.29, 48.0], [-1.76, 2.31, 47.77], [-0.52, 3.76, 47.75], [0.51, 6.78, 46.6], [0.56, 2.68, 46.52], [-4.5, 4.45, 46.39], [-1.62, 4.2, 45.46], [-5.01, 2.89, 45.18], [1.83, 2.96, 45.13], [-2.05, 1.7, 44.55], [-1.57, 3.27, 44.03], [0.15, 3.12, 43.77], [-9.78, 8.02, 42.28], [-5.32, 3.91, 42.02], [-2.08, 1.52, 41.5], [0.92, 2.23, 40.91], [-1.84, 4.28, 40.86], [1.61, 4.96, 40.59], [-2.38, 2.71, 39.66], [-10.2, 8.45, 39.52], [-0.51, 2.34, 39.44], [0.52, 5.39, 38.31], [1.77, 6.84, 38.28], [-2.07, 3.87, 38.05], [-10.2, 8.0, 36.88], [-4.42, 2.99, 36.66], [-3.2, 4.48, 36.63], [0.61, 3.59, 35.57], [-1.96, 3.43, 35.58], [-9.92, 9.26, 35.31], [-1.31, 1.13, 34.47], [-0.97, 5.61, 34.09], [-0.8, 3.71, 34.09], [2.07, 4.64, 33.63], [-4.17, 3.97, 33.07], [-2.63, 3.26, 33.04], [2.55, 5.45, 53.33], [-8.17, 11.04, 53.07], [-11.65, 6.62, 52.56], [-8.8, 7.38, 52.01], [-8.69, 5.48, 51.97], [-8.19, 10.1, 51.66], [-5.15, 9.83, 50.76], [2.08, 5.75, 50.59], [-10.17, 7.54, 50.49], [3.23, 4.65, 49.42], [-12.08, 6.13, 49.39], [-9.01, 5.1, 49.15], [2.08, 5.27, 48.0], [-7.27, 10.22, 47.77], [-10.15, 5.74, 47.75], [-9.12, 8.76, 46.6], [-9.07, 4.65, 46.52], [2.38, 6.43, 46.39], [-11.25, 6.18, 45.46], [1.88, 4.87, 45.18], [-7.8, 4.94, 45.13], [-7.56, 9.61, 44.55], [-7.07, 11.17, 44.03], [-9.49, 5.1, 43.77], [-7.03, 4.07, 42.28], [1.56, 5.89, 42.02], [-7.58, 9.43, 41.5], [-8.71, 4.2, 40.91], [-11.48, 6.25, 40.86], [-8.02, 6.93, 40.59], [-7.88, 10.62, 39.66], [-7.45, 4.5, 39.52], [-6.02, 10.24, 39.44], [-9.11, 7.36, 38.31], [-7.87, 8.81, 38.28], [-11.7, 5.84, 38.05], [-7.48, 4.03, 36.89], [2.49, 5.0, 36.67], [-0.44, 0.56, 36.64], [-9.1, 5.54, 35.53], [-7.58, 11.35, 35.41], [-7.23, 5.18, 35.25], [-6.96, 8.88, 34.24], [-10.48, 7.66, 34.08], [-10.4, 5.79, 34.06], [-7.69, 6.4, 33.49], [2.54, 6.18, 33.03], [0.0, 0.07, 32.43], [-7.08, 7.42, 53.33], [-5.42, 7.09, 53.07], [-4.77, 8.59, 52.56], [-6.04, 3.42, 52.01], [-1.81, 7.46, 51.97], [-5.44, 6.15, 51.66], [-2.4, 5.88, 50.76], [-7.56, 7.72, 50.59], [-7.42, 3.58, 50.49], [-6.41, 6.63, 49.42], [-5.2, 8.11, 49.39], [-2.13, 7.08, 49.15], [-7.55, 7.24, 48.0], [-4.52, 6.27, 47.77], [-3.27, 7.71, 47.75], [-6.37, 4.81, 46.6], [-2.19, 6.63, 46.52], [-7.26, 8.41, 46.39], [-4.37, 8.15, 45.46], [-7.76, 6.84, 45.18], [-0.92, 6.91, 45.13], [-4.81, 5.65, 44.55], [-4.32, 7.22, 44.03], [-2.61, 7.08, 43.77], [-0.15, 6.05, 42.28], [-8.07, 7.86, 42.02], [-4.83, 5.47, 41.5], [-1.83, 6.18, 40.91], [-4.6, 8.23, 40.86], [-5.27, 2.98, 40.59], [-5.13, 6.66, 39.66], [-0.57, 6.48, 39.52], [-3.27, 6.29, 39.44], [-6.36, 3.41, 38.31], [-5.11, 4.86, 38.28], [-4.82, 7.82, 38.05], [-0.58, 6.02, 36.88], [-7.18, 6.91, 36.66], [-5.97, 8.38, 36.63], [-2.26, 7.48, 35.6], [-4.85, 7.3, 35.46], [-0.4, 7.22, 35.29], [-4.09, 4.97, 34.44], [-3.83, 9.54, 34.15], [-3.61, 7.66, 34.05], [-5.11, 2.64, 33.62], [-6.96, 7.88, 32.9], [-5.31, 7.41, 32.75]], "largest_force_eV_per_A": 0.067}, "notes_on_the_results": {"warnings": ["In the joined cell, through much of the slab of Te₃SeO₈, some distances between neighbours have changed by about 0.3 Å beyond any strain, so it may no longer have the structure that is named."]}, "run_times": ["structure search with the learned potential PET-MAD and D3 (240 atoms): 625 s on 16 vCPUs (Intel Xeon).", "r²SCAN+rVV10 potentials and edges of a bulk crystal in our DFT code, 2 runs (4 to 24 atoms): 6 to 10 s each on 16 vCPUs (AMD EPYC).", "HSE06 band edges of a bulk crystal in our DFT code, 2 runs (4 to 24 atoms): 7 to 25 s each on 16 vCPUs (AMD EPYC).", "r²SCAN+rVV10 relaxation of a slab in our DFT code, 5 runs (96 to 240 atoms): 152 to 1,638 s each on 16 vCPUs (AMD EPYC, Intel Xeon).", "r²SCAN+rVV10 single point of a slab in our DFT code, 5 runs (96 to 240 atoms): 115 to 626 s each on 16 vCPUs (AMD EPYC, Intel Xeon)."]}